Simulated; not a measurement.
{"subject": "Diffusion of Ag along the Σ3 (112)[1-10] symmetric tilt boundary of Rh (fcc)", "series": ["Solutes and the host's own atoms diffusing along the Σ3 (112)[1-10] symmetric tilt boundary of Rh (fcc), in which the moving element changes", "Diffusion of Ag along grain boundaries of Rh (fcc), in which the boundary changes", "Diffusion of Ag along the Σ3 (112)[1-10] symmetric tilt boundary of metals, in which the host changes"], "method": "Plane-wave PAW r²SCAN, at a cutoff of 450 eV, with no spin–orbit coupling, zero-point energy, tunnelling or entropy. The periodic cell has 128 sites and one defect, 8.5 Å from its images. Its size is fixed, as are the atoms at its second boundary, 12.6 Å away. The perfect crystal's cell has 108 sites, and meshes that are about as dense. A learned potential proposed the defect's forms and the hops between them, some of several atoms at once, within about 4.5 Å of the boundary. An optimiser of ours then relaxed on r²SCAN's forces the forms that might be lowest, and the forms and saddles of the lowest routes, aiming at 0.03 eV/Å, on 5 k-points and with a Gaussian smearing of 0.25 eV. Those runs had no spin. It passed by those of the host's hops that the potential, corrected by the case's DFT results, put about 0.3 eV or more under their route's top. Hops in which atoms pass from site to site in a ring round the cell were left out. Each relaxed hop was traced from end to end, in steps that move no atom by more than about 1 Å, so a short one may have no points but its ends and its top. No frequencies were calculated. Each energy is a single point on 33 k-points, with a search for lower electronic states, extrapolated from a smearing of 0.15 eV. There the program solves a few k-points and interpolates to the rest, and the search's trials take a coarser mesh. The other methods are such single points on r²SCAN's deciding structures, on 33 k-points, scaled to their own volume of Rh: PBEsol (360 eV, lengths × 0.9943) and RPBE (360 eV, lengths × 1.0142). Lengths, charges and moments are r²SCAN's. A route is a chain of hops that carries Ag on without end, at least partly along the named direction, and its migration barrier is its highest point over that defect's lowest form. A guest and its vacancy or extra atom travel together, within about half the cell's width, so routes on which they part are left out. Each activation energy counts from the lowest state in its own cell, so where the boundary binds the mover it can have a higher one than the crystal and still carry more. An activation energy adds the cost of forming that defect from the lowest state of Ag in the same cell, with the host's atoms taken from or given to the perfect crystal.", "known_errors": "In random cases without a gap, a second search, twice as hard and on another potential, changed the easiest direction's value by 0.03 eV on average (2% of the mean value), and by over 0.1 eV in 4 of 32, and the other direction's by 0.02 eV on average (1% of the mean value), and by over 0.1 eV in 3 of 32. In tests, mostly of metals' grain boundaries, a new search in a cell of about twice the area changed the easiest direction's value by 0.15 eV on average (8% of the mean value), and by over 0.1 eV in 7 of 12, and the other direction's by 0.13 eV on average (6% of the mean value), and by over 0.1 eV in 3 of 11. One ordered boundary or interface at 0 K isn't a real one, which is more disordered and has many routes.", "lab_check": "This sort missed its lab check, of activation energies in metals. Differences between guests in one metal were off by 0.41 eV, or 148% of their measured size. Differences between metals' self-diffusion were off by 0.50 eV, or 54% of their measured size. Most guests' measurements are of the triple product, which includes segregation, and were compared with the route's top over the guest in the perfect crystal. The median of three of our higher-energy boundaries stood for a polycrystal. Each was taken in its easiest direction, though a real polycrystal needs the harder ones too.", "clean_boundary": {"method": "r²SCAN", "crystal": "fcc", "sigma": 3, "disorientation_deg": 60.0, "energy_J_m2": 0.969, "excess_volume_A": 0.21, "work_of_separation_J_m2": 4.25, "roomiest_hole_radius_A": 2.03, "roomiest_hole_radius_in_the_bulk_A": 1.9, "repeat_in_coincidence_cells": 1, "found_by": "A search of 2,551 trials on interatomic potentials, ranked by the learned PET-MAD, varied the grains' slide, the boundary's number of atoms and its repeat, at the crystal's composition. r²SCAN relaxed the lowest candidates, and this is the lowest of those that ended soundly, or the simplest that ties with it."}, "in_the_perfect_crystal": [{"defect": "Ag on a site", "searched": {"PET-MAD": {"starts": 5, "forms": 1}, "r²SCAN": {"forms": 1}}, "forms": [{"form": "A", "Ag": {"neighbours_A": {"Rh": [2.73, 2.73, 2.73, 2.73, 2.73, 2.73, 2.73, 2.73, 2.73, 2.73, 2.73, 2.73]}, "next_atom_beyond_those_A": 3.79, "Voronoi_volume_A3": 14.4, "from_the_nearest_Rh_site_A": 0.0, "Bader_charge_e": 0.06}, "over_the_lowest_form_eV": {"r²SCAN": 0.0}}], "lowest_form_over_the_lowest_state_of_Ag_here_eV": {"r²SCAN": 0.0, "PBEsol": 0.0, "RPBE": 0.0}}, {"defect": "Ag in place of Rh, with one Rh vacancy", "searched": {"PET-MAD": {"starts": 20, "forms": 5, "paths": 14}, "r²SCAN": {"forms": 4, "paths": 2, "further_tops_looked_at": 2}}, "forms": [{"form": "A", "Ag": {"neighbours_A": {"Rh": [2.68, 2.68, 2.68, 2.68, 2.72, 2.72, 2.77, 2.77, 2.77, 2.77, 2.83]}, "next_atom_beyond_those_A": 3.67, "Voronoi_volume_A3": 15.7, "from_the_nearest_Rh_site_A": 0.12, "Bader_charge_e": 0.06}, "emptiest_Rh_site_before_it_was_emptied": {"neighbours_A": {"Rh": [2.69, 2.69, 2.69, 2.69, 2.69, 2.69, 2.69, 2.69, 2.69, 2.69, 2.69, 2.69]}, "next_atom_beyond_those_A": 3.8, "Voronoi_volume_A3": 13.7}, "nearest_atom_to_that_site_now_A": 2.57, "Ag_to_that_A": 2.57, "over_the_lowest_form_eV": {"r²SCAN": 0.0}}, {"form": "B", "Ag": {"neighbours_A": {"Rh": [2.72, 2.72, 2.72, 2.73, 2.73, 2.73, 2.73, 2.73, 2.74, 2.74, 2.74, 2.74]}, "next_atom_beyond_those_A": 3.78, "Voronoi_volume_A3": 14.4, "from_the_nearest_Rh_site_A": 0.01, "Bader_charge_e": 0.06}, "emptiest_Rh_site_before_it_was_emptied": {"neighbours_A": {"Rh": [2.69, 2.69, 2.69, 2.69, 2.69, 2.69, 2.69, 2.69, 2.69, 2.69, 2.69, 2.69]}, "next_atom_beyond_those_A": 3.8, "Voronoi_volume_A3": 13.7}, "nearest_atom_to_that_site_now_A": 2.61, "Ag_to_that_A": 4.64, "over_the_lowest_form_eV": {"r²SCAN": 0.13}}], "lowest_form_over_the_lowest_state_of_Ag_here_eV": {"r²SCAN": 1.62, "PBEsol": 1.84, "RPBE": 1.5}, "main_hops": [{"hop": 1, "between_forms": ["A", "A"], "atoms_that_move_A": [["Ag", 2.45]], "Ag_at_the_top": {"neighbours_A": {"Rh": [2.51, 2.51, 2.51, 2.51, 2.96, 2.96, 2.96, 2.96]}, "next_atom_beyond_those_A": 3.52, "Voronoi_volume_A3": 17.8, "Bader_charge_e": 0.12}, "top_over_its_two_ends_eV": {"r²SCAN": [1.04, 1.04]}, "top_over_the_lowest_form_eV": {"r²SCAN": 1.04}}, {"hop": 2, "between_forms": ["A", "B"], "atoms_that_move_A": [["Rh", 2.57]], "Rh_at_the_top": {"neighbours_A": {"Rh": [2.45, 2.46, 2.46, 2.47, 2.88, 2.92, 2.92, 2.92]}, "next_atom_beyond_those_A": 3.43, "Voronoi_volume_A3": 17.2, "Bader_charge_e": 0.07}, "top_over_its_two_ends_eV": {"r²SCAN": [1.83, 1.7]}, "top_over_the_lowest_form_eV": {"r²SCAN": 1.83}}], "lowest_route_in_any_direction": {"hops_in_a_repeat": 7, "repeat_A": 2.69, "highest_hop": 2, "migration_barrier_eV": {"r²SCAN": 1.83, "PBEsol": 1.98, "RPBE": 1.7}}}, {"defect": "Ag as an interstitial, or on a site beside an interstitial Rh atom", "not_calculated": "The learned potential put this defect's forms, and any routes that it found, over 1 eV above another's."}], "at_the_boundary": [{"defect": "Ag on a site", "searched": {"PET-MAD": {"starts": 22, "forms": 6}, "r²SCAN": {"forms": 2}}, "forms": [{"form": "A", "Ag": {"height_A": 1.86, "neighbours_A": {"Rh": [2.69, 2.72, 2.72, 2.73, 2.73, 2.73, 2.74, 2.74, 2.84, 2.84, 2.87]}, "next_atom_beyond_those_A": 3.6, "Voronoi_volume_A3": 15.7, "from_the_nearest_Rh_site_A": 0.11, "Bader_charge_e": 0.09}, "over_the_lowest_form_eV": {"r²SCAN": 0.0}}], "lowest_form_over_the_lowest_state_of_Ag_here_eV": {"r²SCAN": 0.0, "PBEsol": 0.0, "RPBE": 0.0}}, {"defect": "Ag in place of Rh, with one Rh vacancy", "searched": {"PET-MAD": {"starts": 148, "forms": 122, "paths": 352}, "r²SCAN": {"forms": 17, "paths": 14, "further_tops_looked_at": 5}}, "forms": [{"form": "A", "Ag": {"height_A": 1.28, "neighbours_A": {"Rh": [2.61, 2.67, 2.67, 2.84, 2.84, 2.91, 2.91, 3.05, 3.05, 3.26, 3.26]}, "next_atom_beyond_those_A": 3.36, "Voronoi_volume_A3": 18.4, "from_the_nearest_Rh_site_A": 0.88, "Bader_charge_e": 0.13}, "emptiest_Rh_site_before_it_was_emptied": {"height_A": 0.53, "neighbours_A": {"Rh": [2.59, 2.59, 2.64, 2.64, 2.65, 2.65, 2.66, 2.69, 2.69, 2.72]}, "next_atom_beyond_those_A": 3.46, "Voronoi_volume_A3": 14.6}, "nearest_atom_to_that_site_now_A": 1.84, "Ag_to_that_A": 1.84, "over_the_lowest_form_eV": {"r²SCAN": 0.0}}, {"form": "B", "Ag": {"height_A": 1.83, "neighbours_A": {"Rh": [2.67, 2.68, 2.69, 2.72, 2.77, 2.79, 2.81, 2.81, 2.85, 2.87]}, "next_atom_beyond_those_A": 3.5, "Voronoi_volume_A3": 16.9, "from_the_nearest_Rh_site_A": 0.16, "Bader_charge_e": 0.09}, "emptiest_Rh_site_before_it_was_emptied": {"height_A": 1.35, "neighbours_A": {"Rh": [2.59, 2.59, 2.64, 2.64, 2.64, 2.66, 2.66, 2.67, 2.67, 2.69, 2.69]}, "next_atom_beyond_those_A": 3.71, "Voronoi_volume_A3": 13.8}, "nearest_atom_to_that_site_now_A": 2.46, "Ag_to_that_A": 2.58, "over_the_lowest_form_eV": {"r²SCAN": 0.19}}, {"form": "C", "Ag": {"height_A": 0.35, "neighbours_A": {"Rh": [2.58, 2.64, 2.71, 2.73, 2.75, 2.75, 2.84, 2.86, 2.89, 3.13]}, "next_atom_beyond_those_A": 3.58, "Voronoi_volume_A3": 17.4, "from_the_nearest_Rh_site_A": 0.29, "Bader_charge_e": 0.08}, "emptiest_Rh_site_before_it_was_emptied": {"height_A": 1.35, "neighbours_A": {"Rh": [2.59, 2.59, 2.64, 2.64, 2.64, 2.66, 2.66, 2.67, 2.67, 2.69, 2.69]}, "next_atom_beyond_those_A": 3.71, "Voronoi_volume_A3": 13.8}, "nearest_atom_to_that_site_now_A": 2.3, "Ag_to_that_A": 2.3, "over_the_lowest_form_eV": {"r²SCAN": 0.21}}, {"form": "D", "Ag": {"height_A": 1.86, "neighbours_A": {"Rh": [2.68, 2.69, 2.71, 2.73, 2.78, 2.79, 2.79, 2.86, 2.88, 2.89]}, "next_atom_beyond_those_A": 3.51, "Voronoi_volume_A3": 17.6, "from_the_nearest_Rh_site_A": 0.19, "Bader_charge_e": 0.1}, "emptiest_Rh_site_before_it_was_emptied": {"height_A": 1.97, "neighbours_A": {"Rh": [2.66, 2.67, 2.67, 2.69, 2.69, 2.69, 2.69, 2.72, 2.72, 2.72, 2.77]}, "next_atom_beyond_those_A": 3.74, "Voronoi_volume_A3": 14.8}, "nearest_atom_to_that_site_now_A": 2.55, "Ag_to_that_A": 2.55, "over_the_lowest_form_eV": {"r²SCAN": 0.37}}, {"form": "E", "Ag": {"height_A": 1.84, "neighbours_A": {"Rh": [2.68, 2.72, 2.72, 2.72, 2.73, 2.74, 2.74, 2.75, 2.85, 2.85, 2.86]}, "next_atom_beyond_those_A": 3.53, "Voronoi_volume_A3": 15.8, "from_the_nearest_Rh_site_A": 0.14, "Bader_charge_e": 0.08}, "emptiest_Rh_site_before_it_was_emptied": {"height_A": 0.53, "neighbours_A": {"Rh": [2.59, 2.59, 2.64, 2.64, 2.65, 2.65, 2.66, 2.69, 2.69, 2.72]}, "next_atom_beyond_those_A": 3.46, "Voronoi_volume_A3": 14.6}, "nearest_atom_to_that_site_now_A": 2.48, "Ag_to_that_A": 3.75, "over_the_lowest_form_eV": {"r²SCAN": 0.43}}, {"form": "F", "Ag": {"height_A": 0.5, "neighbours_A": {"Rh": [2.63, 2.63, 2.7, 2.7, 2.72, 2.72, 2.73, 2.73, 2.74, 2.75]}, "next_atom_beyond_those_A": 3.38, "Voronoi_volume_A3": 15.5, "from_the_nearest_Rh_site_A": 0.04, "Bader_charge_e": 0.03}, "emptiest_Rh_site_before_it_was_emptied": {"height_A": 0.53, "neighbours_A": {"Rh": [2.59, 2.59, 2.64, 2.64, 2.65, 2.65, 2.66, 2.69, 2.69, 2.72]}, "next_atom_beyond_those_A": 3.46, "Voronoi_volume_A3": 14.6}, "nearest_atom_to_that_site_now_A": 2.51, "Ag_to_that_A": 3.47, "over_the_lowest_form_eV": {"r²SCAN": 0.62}}], "lowest_form_over_the_lowest_state_of_Ag_here_eV": {"r²SCAN": 1.19, "PBEsol": 1.38, "RPBE": 1.05}, "main_hops": [{"hop": 1, "between_forms": ["D", "D"], "atoms_that_move_A": [["Ag", 2.41]], "Ag_at_the_top": {"height_A": 1.55, "neighbours_A": {"Rh": [2.54, 2.57, 2.78, 2.78, 2.79, 2.81, 2.82, 2.99]}, "next_atom_beyond_those_A": 3.38, "Voronoi_volume_A3": 19.0, "Bader_charge_e": 0.13}, "top_over_its_two_ends_eV": {"r²SCAN": [0.41, 0.41]}, "top_over_the_lowest_form_eV": {"r²SCAN": 0.78}}, {"hop": 2, "between_forms": ["E", "B"], "atoms_that_move_A": [["Rh", 2.35]], "Rh_at_the_top": {"height_A": 0.25, "neighbours_A": {"Rh": [2.4, 2.51, 2.55, 2.68, 2.73, 2.91], "Ag": [3.03]}, "next_atom_beyond_those_A": 3.18, "Voronoi_volume_A3": 17.6, "Bader_charge_e": 0.05}, "top_over_its_two_ends_eV": {"r²SCAN": [0.81, 1.05]}, "top_over_the_lowest_form_eV": {"r²SCAN": 1.25}}, {"hop": 3, "between_forms": ["A", "F"], "atoms_that_move_A": [["Rh", 2.94], ["Ag", 1.88]], "Ag_at_the_top": {"height_A": 0.5, "neighbours_A": {"Rh": [2.63, 2.63, 2.65, 2.67, 2.67, 2.73, 2.73, 2.73, 2.74, 2.74]}, "next_atom_beyond_those_A": 3.26, "Voronoi_volume_A3": 15.1, "Bader_charge_e": 0.04}, "top_over_its_two_ends_eV": {"r²SCAN": [1.26, 0.63]}, "top_over_the_lowest_form_eV": {"r²SCAN": 1.26}}, {"hop": 4, "between_forms": ["one that isn't listed", "one that isn't listed"], "atoms_that_move_A": [["Rh", 2.46]], "Rh_at_the_top": {"height_A": 0.4, "neighbours_A": {"Rh": [2.46, 2.52, 2.55, 2.57, 2.67, 2.71]}, "next_atom_beyond_those_A": 3.0, "Voronoi_volume_A3": 17.3, "Bader_charge_e": 0.05}, "top_over_the_lowest_form_eV": {"r²SCAN": 1.34}}, {"hop": 5, "between_forms": ["one that isn't listed", "one that isn't listed"], "atoms_that_move_A": [["Rh", 2.49]], "Rh_at_the_top": {"height_A": 0.41, "neighbours_A": {"Rh": [2.46, 2.53, 2.56, 2.58, 2.67, 2.76, 2.96, 3.03]}, "next_atom_beyond_those_A": 3.31, "Voronoi_volume_A3": 17.3, "Bader_charge_e": 0.05}, "top_over_the_lowest_form_eV": {"r²SCAN": 1.36}}, {"hop": 6, "between_forms": ["A", "one that isn't listed"], "atoms_that_move_A": [["Rh", 2.46], ["Ag", 0.81]], "Ag_at_the_top": {"height_A": 1.87, "neighbours_A": {"Rh": [2.67, 2.68, 2.69, 2.72, 2.74, 2.75, 2.76, 2.76, 2.82, 2.84, 2.9]}, "next_atom_beyond_those_A": 3.64, "Voronoi_volume_A3": 15.6, "Bader_charge_e": 0.05}, "top_over_the_lowest_form_eV": {"r²SCAN": 1.42}}, {"hop": 7, "between_forms": ["C", "F"], "atoms_that_move_A": [["Rh", 2.48]], "Rh_at_the_top": {"height_A": 0.41, "neighbours_A": {"Rh": [2.45, 2.57, 2.62, 2.68, 2.77, 2.92, 3.01], "Ag": [2.61]}, "next_atom_beyond_those_A": 3.39, "Voronoi_volume_A3": 17.6, "Bader_charge_e": 0.03}, "top_over_its_two_ends_eV": {"r²SCAN": [1.24, 0.83]}, "top_over_the_lowest_form_eV": {"r²SCAN": 1.46}}], "lowest_route_along_[1-10]": {"hops_in_a_repeat": 7, "repeat_A": {"[1-10]": 2.69, "[11-1]": 0.0}, "highest_hop": 2, "migration_barrier_eV": {"r²SCAN": 1.25, "PBEsol": 1.29, "RPBE": 1.17}}, "lowest_route_along_[11-1]": {"hops_in_a_repeat": 30, "repeat_A": {"[1-10]": 0.0, "[11-1]": 6.58}, "highest_hop": 7, "migration_barrier_eV": {"r²SCAN": 1.46, "PBEsol": 1.48, "RPBE": 1.38}}}, {"defect": "Ag as an interstitial, or on a site beside an interstitial Rh atom", "searched": {"PET-MAD": {"starts": 141, "forms": 27, "paths": 500}, "r²SCAN": {"forms": 8, "paths": 7}}, "forms": [{"form": "A", "Ag": {"height_A": 0.49, "neighbours_A": {"Rh": [2.66, 2.68, 2.73, 2.74, 2.76, 2.76, 2.76, 2.77, 2.77, 2.83, 3.03]}, "next_atom_beyond_those_A": 3.49, "Voronoi_volume_A3": 16.0, "from_the_nearest_Rh_site_A": 0.06, "Bader_charge_e": 0.07}, "Rh_atom_farthest_off_a_site": {"height_A": 0.29, "neighbours_A": {"Rh": [2.31, 2.42, 2.42, 2.42, 2.44, 2.54, 2.59, 2.6]}, "next_atom_beyond_those_A": 3.22, "Voronoi_volume_A3": 12.7, "from_the_nearest_Rh_site_A": 1.89}, "Ag_to_that_A": 4.59, "host_atoms_well_off_their_sites": 1, "over_the_lowest_form_eV": {"r²SCAN": 0.0}}, {"form": "B", "Ag": {"height_A": 0.46, "neighbours_A": {"Rh": [2.68, 2.68, 2.7, 2.71, 2.71, 2.77, 2.77, 2.78, 2.78, 2.81, 2.94, 3.23]}, "next_atom_beyond_those_A": 3.77, "Voronoi_volume_A3": 15.7, "from_the_nearest_Rh_site_A": 0.17, "Bader_charge_e": 0.07}, "Rh_atom_farthest_off_a_site": {"height_A": 0.29, "neighbours_A": {"Rh": [2.29, 2.39, 2.42, 2.44, 2.46, 2.57, 2.58], "Ag": [2.71]}, "next_atom_beyond_those_A": 3.12, "Voronoi_volume_A3": 12.8, "from_the_nearest_Rh_site_A": 1.89}, "Ag_to_that_A": 2.71, "host_atoms_well_off_their_sites": 1, "over_the_lowest_form_eV": {"r²SCAN": 0.01}}, {"form": "C", "Ag": {"height_A": 1.77, "neighbours_A": {"Rh": [2.64, 2.67, 2.69, 2.7, 2.71, 2.75, 2.75, 2.76, 2.93, 3.02, 3.05]}, "next_atom_beyond_those_A": 3.45, "Voronoi_volume_A3": 16.1, "from_the_nearest_Rh_site_A": 0.27, "Bader_charge_e": 0.1}, "Rh_atom_farthest_off_a_site": {"height_A": 0.53, "neighbours_A": {"Rh": [2.33, 2.35, 2.37, 2.49, 2.49, 2.55, 2.55, 2.58]}, "next_atom_beyond_those_A": 2.98, "Voronoi_volume_A3": 12.5, "from_the_nearest_Rh_site_A": 1.99}, "Ag_to_that_A": 4.29, "host_atoms_well_off_their_sites": 1, "over_the_lowest_form_eV": {"r²SCAN": 0.08}}, {"form": "D", "Ag": {"height_A": 0.62, "neighbours_A": {"Rh": [2.62, 2.63, 2.64, 2.66, 2.68, 2.7, 2.71, 2.8, 2.85, 2.98, 3.12, 3.21]}, "next_atom_beyond_those_A": 3.62, "Voronoi_volume_A3": 15.6, "from_the_nearest_Rh_site_A": 0.22, "Bader_charge_e": 0.07}, "Rh_atom_farthest_off_a_site": {"height_A": 0.63, "neighbours_A": {"Rh": [2.3, 2.37, 2.38, 2.49, 2.49, 2.54, 2.7, 2.8], "Ag": [2.62]}, "next_atom_beyond_those_A": 3.24, "Voronoi_volume_A3": 12.6, "from_the_nearest_Rh_site_A": 1.83}, "Ag_to_that_A": 2.62, "host_atoms_well_off_their_sites": 1, "over_the_lowest_form_eV": {"r²SCAN": 0.21}}, {"form": "E", "Ag": {"height_A": 0.32, "neighbours_A": {"Rh": [2.37, 2.39, 2.48, 2.55, 2.56, 2.57, 2.68, 2.72, 2.91]}, "next_atom_beyond_those_A": 3.21, "Voronoi_volume_A3": 13.6, "from_the_nearest_Rh_site_A": 1.84, "Bader_charge_e": 0.01}, "over_the_lowest_form_eV": {"r²SCAN": 0.95}}], "lowest_form_over_the_lowest_state_of_Ag_here_eV": {"r²SCAN": 2.73, "PBEsol": 2.96, "RPBE": 2.48}, "main_hops": [{"hop": 1, "between_forms": ["E", "B"], "atoms_that_move_A": [["Rh", 1.95], ["Ag", 1.67]], "Ag_at_the_top": {"height_A": 0.03, "neighbours_A": {"Rh": [2.42, 2.42, 2.43, 2.6, 2.61, 2.64, 2.67]}, "next_atom_beyond_those_A": 2.97, "Voronoi_volume_A3": 14.5, "Bader_charge_e": 0.05}, "top_over_its_two_ends_eV": {"r²SCAN": [0.11, 1.05]}, "top_over_the_lowest_form_eV": {"r²SCAN": 1.06}}, {"hop": 2, "between_forms": ["E", "B"], "atoms_that_move_A": [["Rh", 2.33], ["Ag", 2.18], ["Rh", 0.91]], "Ag_at_the_top": {"height_A": 0.03, "neighbours_A": {"Rh": [2.42, 2.42, 2.43, 2.6, 2.61, 2.64, 2.67]}, "next_atom_beyond_those_A": 2.98, "Voronoi_volume_A3": 14.5, "Bader_charge_e": 0.05}, "top_over_its_two_ends_eV": {"r²SCAN": [0.11, 1.05]}, "top_over_the_lowest_form_eV": {"r²SCAN": 1.07}}, {"hop": 3, "between_forms": ["E", "D"], "atoms_that_move_A": [["Ag", 2.48], ["Rh", 2.35], ["Rh", 1.1]], "Ag_at_the_top": {"height_A": 0.6, "neighbours_A": {"Rh": [2.33, 2.43, 2.45, 2.59, 2.59, 2.66, 2.73, 2.77]}, "next_atom_beyond_those_A": 3.03, "Voronoi_volume_A3": 14.1, "Bader_charge_e": 0.03}, "top_over_its_two_ends_eV": {"r²SCAN": [0.16, 0.9]}, "top_over_the_lowest_form_eV": {"r²SCAN": 1.11}}], "lowest_route_along_[1-10]": {"hops_in_a_repeat": 4, "repeat_A": {"[1-10]": 2.69, "[11-1]": 0.0}, "highest_hop": 1, "migration_barrier_eV": {"r²SCAN": 1.06, "PBEsol": 1.02, "RPBE": 1.0}}, "lowest_route_along_[11-1]": {"hops_in_a_repeat": 6, "repeat_A": {"[1-10]": 0.0, "[11-1]": 6.58}, "highest_hop": 3, "migration_barrier_eV": {"r²SCAN": 1.11, "PBEsol": 1.06, "RPBE": 1.05}}}], "result": {"in the perfect crystal": {"carried_in_r²SCAN_by": "Ag in place of Rh, with one Rh vacancy", "activation_energy_eV": {"r²SCAN": 3.45, "PBEsol": 3.82, "RPBE": 3.2}}, "along [1-10]": {"carried_in_r²SCAN_by": "Ag in place of Rh, with one Rh vacancy", "activation_energy_eV": {"r²SCAN": 2.43, "PBEsol": 2.67, "RPBE": 2.23}}, "along [11-1]": {"carried_in_r²SCAN_by": "Ag in place of Rh, with one Rh vacancy", "activation_energy_eV": {"r²SCAN": 2.64, "PBEsol": 2.86, "RPBE": 2.43}}, "segregation_energy_eV_negative_if_bound": {"r²SCAN": -0.37, "PBEsol": -0.36, "RPBE": -0.35}, "easiest_top_over_the_lowest_state_in_the_perfect_crystal_eV": {"r²SCAN": 2.06, "PBEsol": 2.31, "RPBE": 1.88}, "easiest_direction_less_the_perfect_crystal_eV": {"r²SCAN": -1.02, "PBEsol": -1.15, "RPBE": -0.97}, "agreement": "The methods agree on the sign. In r²SCAN, PBEsol and RPBE the activation energy is lower along the boundary. They span 0.18 eV, or 16% of the largest.", "with_the_segregation_energy_counted": {"about": "That difference plus the segregation energy is the change in the activation energy of the flux of Ag, while it's dilute and in equilibrium with the perfect crystal. A strongly bound one soon fills its sites, and then gains less.", "easiest_direction_less_the_perfect_crystal_eV": {"r²SCAN": -1.39, "PBEsol": -1.52, "RPBE": -1.32}, "agreement": "The methods agree on the sign. In r²SCAN, PBEsol and RPBE that flux has a lower activation energy along the boundary. They span 0.20 eV, or 13% of the largest."}, "log10_rates": {"about": "The common logarithm of (kT/h) exp(−E/kT), per second, with that activation energy as E. The prefactor is assumed, and entropies and correlation are left out, so it may be off by a few powers of ten.", "at_100_C": {"easiest direction": {"r²SCAN": -19.9, "PBEsol": -23.2, "RPBE": -17.2, "spread": 6.0}, "perfect crystal": {"r²SCAN": -33.7, "PBEsol": -38.7, "RPBE": -30.3, "spread": 8.4}}, "at_400_C": {"easiest direction": {"r²SCAN": -5.0, "PBEsol": -6.8, "RPBE": -3.5, "spread": 3.3}, "perfect crystal": {"r²SCAN": -12.7, "PBEsol": -15.5, "RPBE": -10.8, "spread": 4.7}}}}, "structures": {"of": "Ag in place of Rh, with one Rh vacancy, at the boundary, relaxed in r²SCAN", "cell_A": [[5.3749, 6.5829, 0.0], [-5.3749, 6.5829, 0.0], [0.0, 0.0, 25.2378]], "boundary_at_z_A": 12.62, "symbols": "Rh Rh Rh Rh Rh Rh Rh Rh Rh Rh Rh Rh Rh Rh Rh Rh Rh Rh Rh Rh Rh Rh Rh Rh Rh Rh Rh Rh Rh Rh Rh Rh Rh Rh Rh Rh Rh Rh Rh Rh Rh Rh Rh Rh Rh Rh Rh Rh Rh Rh Rh Rh Rh Rh Rh Rh Rh Rh Rh Rh Rh Rh Rh Rh Rh Rh Rh Rh Rh Rh Rh Rh Rh Rh Rh Rh Rh Rh Rh Rh Rh Rh Rh Rh Rh Rh Rh Rh Rh Rh Rh Rh Rh Rh Rh Rh Rh Rh Rh Rh Rh Rh Rh Rh Rh Rh Rh Rh Rh Rh Rh Rh Rh Rh Rh Rh Rh Rh Rh Rh Rh Rh Rh Rh Rh Rh Ag", "lowest_form_A": [[-2.02, 8.16, 0.53], [-0.67, 12.62, 1.35], [-2.02, 10.4, 1.97], [-2.02, 7.1, 23.27], [-0.67, 9.33, 23.89], [-2.02, 11.45, 24.7], [0.67, 1.58, 0.53], [2.02, 6.04, 1.35], [0.67, 3.81, 1.97], [0.67, 0.52, 23.27], [2.02, 2.74, 23.89], [0.67, 4.87, 24.7], [0.67, 8.16, 0.53], [2.02, 12.62, 1.35], [0.67, 10.4, 1.97], [0.67, 7.1, 23.27], [2.02, 9.33, 23.89], [0.67, 11.45, 24.7], [3.36, 8.16, 0.53], [4.7, 12.62, 1.35], [3.36, 10.4, 1.97], [3.36, 7.1, 23.27], [4.7, 9.33, 23.89], [3.36, 11.45, 24.7], [-0.67, 8.23, 2.82], [-2.01, 12.61, 3.64], [-0.67, 10.43, 4.34], [-2.02, 8.24, 5.16], [-0.67, 12.64, 5.96], [-2.01, 10.44, 6.66], [-0.67, 8.25, 7.47], [-2.0, 12.64, 8.3], [-0.67, 10.48, 8.97], [-2.01, 8.26, 9.8], [-2.01, 10.46, 11.25], [-0.67, 8.33, 12.09], [-0.67, 11.41, 13.24], [-2.03, 7.09, 13.94], [-0.67, 9.27, 14.65], [-2.03, 11.48, 15.45], [-0.67, 7.1, 16.25], [-2.02, 9.3, 16.96], [-0.67, 11.49, 17.77], [-2.02, 7.1, 18.55], [-0.67, 9.31, 19.29], [-2.02, 11.5, 20.09], [-0.67, 7.11, 20.89], [-2.02, 9.3, 21.59], [-0.67, 11.51, 22.42], [2.02, 1.65, 2.82], [0.67, 6.03, 3.65], [2.01, 3.84, 4.33], [0.67, 1.66, 5.15], [2.01, 6.05, 5.95], [0.67, 3.85, 6.67], [2.02, 1.66, 7.47], [0.68, 6.06, 8.29], [2.03, 3.88, 8.97], [0.7, 1.7, 9.76], [2.0, 6.08, 10.65], [0.66, 3.82, 11.28], [2.01, 1.74, 12.07], [2.01, 4.96, 13.16], [0.64, 0.52, 13.89], [2.0, 2.72, 14.58], [0.67, 4.9, 15.43], [2.01, 0.52, 16.23], [0.67, 2.72, 16.95], [2.01, 4.91, 17.77], [0.67, 0.52, 18.56], [2.01, 2.72, 19.28], [0.67, 4.92, 20.09], [2.01, 0.53, 20.89], [0.67, 2.72, 21.6], [2.02, 4.93, 22.42], [2.02, 8.23, 2.82], [0.67, 12.61, 3.64], [2.02, 10.43, 4.33], [0.68, 8.24, 5.16], [2.02, 12.64, 5.96], [0.67, 10.44, 6.66], [2.01, 8.24, 7.47], [0.66, 12.64, 8.3], [2.0, 10.47, 8.97], [0.67, 8.26, 9.8], [2.03, 12.66, 10.65], [0.66, 10.46, 11.25], [2.02, 8.32, 12.07], [2.02, 11.54, 13.15], [0.68, 7.09, 13.94], [2.03, 9.3, 14.58], [0.68, 11.48, 15.45], [2.02, 7.11, 16.23], [0.68, 9.3, 16.96], [2.02, 11.49, 17.77], [0.68, 7.1, 18.55], [2.02, 9.31, 19.28], [0.67, 11.5, 20.09], [2.02, 7.11, 20.89], [0.67, 9.3, 21.59], [2.02, 11.51, 22.42], [4.7, 8.23, 2.82], [3.36, 12.62, 3.66], [4.7, 10.42, 4.34], [3.36, 8.24, 5.15], [4.7, 12.64, 5.97], [3.36, 10.44, 6.67], [4.7, 8.24, 7.47], [3.36, 12.65, 8.29], [4.7, 10.45, 8.99], [3.33, 8.28, 9.76], [4.7, 12.66, 10.67], [3.37, 10.4, 11.28], [4.7, 11.54, 13.15], [3.38, 7.1, 13.89], [4.7, 9.3, 14.61], [3.36, 11.48, 15.43], [4.7, 7.12, 16.21], [3.36, 9.3, 16.95], [4.7, 11.49, 17.77], [3.36, 7.1, 18.56], [4.7, 9.3, 19.29], [3.36, 11.5, 20.09], [4.7, 7.11, 20.9], [3.36, 9.3, 21.6], [4.7, 11.51, 22.42], [-0.67, 13.2, 11.34]], "top_of_the_easiest_route_A": [[-2.02, 8.16, 0.53], [-0.67, 12.62, 1.35], [-2.02, 10.4, 1.97], [-2.02, 7.1, 23.27], [-0.67, 9.33, 23.89], [-2.02, 11.45, 24.7], [0.67, 1.58, 0.53], [2.02, 6.04, 1.35], [0.67, 3.81, 1.97], [0.67, 0.52, 23.27], [2.02, 2.74, 23.89], [0.67, 4.87, 24.7], [0.67, 8.16, 0.53], [2.02, 12.62, 1.35], [0.67, 10.4, 1.97], [0.67, 7.1, 23.27], [2.02, 9.33, 23.89], [0.67, 11.45, 24.7], [3.36, 8.16, 0.53], [4.7, 12.62, 1.35], [3.36, 10.4, 1.97], [3.36, 7.1, 23.27], [4.7, 9.33, 23.89], [3.36, 11.45, 24.7], [-0.68, 8.23, 2.82], [-2.02, 12.61, 3.65], [-0.68, 10.42, 4.34], [-2.03, 8.24, 5.16], [-0.69, 12.63, 5.97], [-2.03, 10.43, 6.68], [-0.7, 8.25, 7.48], [-2.05, 12.62, 8.28], [-0.7, 10.43, 9.0], [-2.06, 8.27, 9.82], [-2.56, 10.72, 12.37], [-0.75, 8.45, 12.09], [-0.47, 11.51, 13.25], [-2.0, 7.11, 13.93], [-0.64, 9.29, 14.64], [-1.99, 11.47, 15.41], [-0.65, 7.11, 16.24], [-2.0, 9.3, 16.96], [-0.66, 11.49, 17.75], [-2.0, 7.1, 18.56], [-0.66, 9.31, 19.28], [-2.0, 11.5, 20.08], [-0.66, 7.11, 20.89], [-2.01, 9.3, 21.59], [-0.67, 11.51, 22.42], [2.01, 1.65, 2.82], [0.66, 6.03, 3.65], [2.01, 3.84, 4.33], [0.66, 1.65, 5.15], [2.0, 6.05, 5.95], [0.66, 3.85, 6.68], [2.0, 1.66, 7.48], [0.65, 6.06, 8.3], [2.02, 3.87, 9.04], [0.65, 1.68, 9.79], [1.91, 6.06, 10.66], [0.6, 3.86, 11.24], [1.95, 1.75, 12.07], [0.69, 0.52, 13.95], [2.04, 2.77, 14.55], [0.71, 4.89, 15.39], [2.04, 0.55, 16.24], [0.7, 2.72, 16.94], [2.03, 4.91, 17.75], [0.68, 0.52, 18.55], [2.03, 2.73, 19.28], [0.69, 4.92, 20.08], [2.02, 0.53, 20.89], [0.68, 2.72, 21.59], [2.02, 4.93, 22.42], [2.01, 8.23, 2.82], [0.66, 12.61, 3.65], [2.0, 10.42, 4.35], [0.66, 8.24, 5.15], [2.0, 12.63, 5.95], [0.65, 10.43, 6.67], [1.99, 8.24, 7.48], [0.66, 12.64, 8.28], [1.98, 10.46, 8.97], [0.63, 8.25, 9.82], [2.02, 12.67, 10.66], [0.71, 10.4, 11.28], [2.01, 8.3, 12.09], [2.08, 11.57, 13.16], [0.67, 7.07, 13.89], [2.05, 9.29, 14.58], [0.74, 11.5, 15.48], [2.03, 7.09, 16.2], [0.7, 9.29, 16.96], [2.04, 11.5, 17.77], [0.69, 7.1, 18.55], [2.03, 9.31, 19.28], [0.68, 11.51, 20.07], [2.02, 7.11, 20.89], [0.68, 9.3, 21.59], [2.02, 11.52, 22.42], [4.7, 8.23, 2.82], [3.35, 12.61, 3.65], [4.7, 10.42, 4.35], [3.34, 8.24, 5.15], [4.69, 12.64, 5.96], [3.34, 10.44, 6.68], [4.68, 8.24, 7.48], [3.34, 12.65, 8.3], [4.68, 10.45, 8.96], [3.32, 8.26, 9.79], [4.66, 12.7, 10.71], [3.34, 10.44, 11.26], [4.66, 8.36, 12.13], [4.74, 11.55, 13.16], [3.34, 6.99, 13.88], [4.72, 9.32, 14.6], [3.4, 11.49, 15.44], [4.71, 7.1, 16.23], [3.38, 9.29, 16.94], [4.73, 11.49, 17.76], [3.37, 7.1, 18.55], [4.71, 9.3, 19.28], [3.38, 11.5, 20.08], [4.71, 7.11, 20.89], [3.37, 9.3, 21.59], [4.71, 11.51, 22.42], [-0.78, 12.58, 10.78]]}, "run_times": ["search for forms and paths on the learned potential PET-MAD, 19 runs (107 to 129 atoms): 2 to 3,714 s each on 8 vCPUs (AMD EPYC, Intel Xeon).", "search for forms and paths on the learned potential PET-MAD, 2 runs (127 to 129 atoms): 961 to 3,346 s each on 16 vCPUs (AMD EPYC, Intel Xeon).", "force constants on the learned potential PET-MAD, from which DFT's optimiser starts, 17 runs (127 to 129 atoms): 32 to 230 s each on 8 vCPUs (AMD EPYC, Intel Xeon).", "r²SCAN relaxations of forms, paths and saddles in the DFT code, 19 runs (127 to 129 atoms): 21 to 86 s each on one H100.", "r²SCAN single point, with a search for lower electronic states, in the DFT code, 27 runs (107 to 129 atoms): 34 to 62 s each on one H100.", "PBEsol stresses of the perfect crystal, for its lattice, in the DFT code (1 atoms): 6 s on 16 vCPUs (AMD EPYC).", "PBEsol single point, with a search for lower electronic states, in the DFT code, 10 runs (127 to 129 atoms): 21 to 32 s each on one H100.", "RPBE stresses of the perfect crystal, for its lattice, in the DFT code (1 atoms): 5 s on 16 vCPUs (AMD EPYC).", "RPBE single point, with a search for lower electronic states, in the DFT code, 10 runs (127 to 129 atoms): 22 to 28 s each on one H100.", "r²SCAN single point, with a search for lower electronic states, in the DFT code, 2 runs (108 to 128 atoms): 39 to 41 s each on one H200.", "PBEsol single point, with a search for lower electronic states, in the DFT code (128 atoms): 24 s on one H200.", "RPBE single point, with a search for lower electronic states, in the DFT code (128 atoms): 21 s on one H200.", "r²SCAN relaxations of forms, paths and saddles in the DFT code, 6 runs (107 to 108 atoms): 252 to 604 s each on 8 vCPUs (AMD EPYC 9755, Intel Xeon 6975P-C).", "PBEsol single point, with a search for lower electronic states, in the DFT code, 4 runs (107 to 108 atoms): 139 to 409 s each on 8 vCPUs (AMD EPYC, AMD EPYC 9755).", "RPBE single point, with a search for lower electronic states, in the DFT code, 4 runs (107 to 108 atoms): 259 to 408 s each on 8 vCPUs (AMD EPYC, AMD EPYC 9755, Intel Xeon 6975P-C)."]}